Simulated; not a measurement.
{"property": "nucleation of a metal on a surface: a small cluster, flat against heaped", "metal": "Mo", "atoms": 4, "substrate": "bare Si(100), with buckled dimers (p(2×2))", "series": ["Mo clusters on bare Si(100), with buckled dimers (p(2×2)), by the number of atoms", "Clusters of 4 atoms on bare Si(100), with buckled dimers (p(2×2)), by the metal", "Clusters of 4 Mo atoms, by the substrate"], "slab": "The slab was cut from the bulk crystal, with 7 atomic layers and an H-capped back. The lowest 2 layers and their H are held. Its cell has 72 atoms. The p(2×2) buckling stands in for the real face's closely related c(4×2).", "method": "Plane-wave PAW DFT, with a dipole correction, a 2×2 k-mesh shifted off Γ and 0.03 eV of Gaussian smearing, from which the energies are extrapolated to none. r²SCAN+rVV10 (cutoff 510 eV) chose the structures. PBEsol (510 eV) and rev-vdW-DF2 (510 eV) relaxed those again wherever they give a value, with no wider search. All are on r²SCAN+rVV10's lattice. HSE06+D3(BJ) (510 eV) gives single points on r²SCAN+rVV10's structures. In the DFT code each final energy had a search for lower electronic states with collinear spins, which doesn't try every magnetic order. There is no spin–orbit, zero-point or thermal term, and no vibrations were calculated. The free atom is in each method's lowest state, which needn't be the real atom's.", "search": "The learned potentials PET-MAD-S v1.6.0 and PET-OMat-S v1.0.0 (with D3) and a third one relaxed 542 random, grown and altered starts, some of them as deep as the lone adatom, and any that split or came within 4.3 Å of its periodic image was dropped. r²SCAN+rVV10 at 450 eV on a 1×1 k-mesh shifted off Γ began to relax 26 of their low structures, and went on with 10, of which 5 had the full settings. A potential also chose some of the relaxations' steps, but every structure here ends on DFT's own forces (at most 0.06 eV/Å, or 0.08 in the other relaxed methods).", "definitions": "A cluster is heaped if an atom sits on top of others, or stands over 1.2 Å above one and clearly further from the slab, so an upright one counts. Any other is called flat, and can be tilted, puckered or even three-dimensional. Either may be a saddle. One under which a bond of the slab has parted counts apart, as reacted. Reactions, alloying and defects weren't searched for. But for their difference, the energies are of the lower of flat and heaped, and a positive binding is a gain.", "known_errors": "This method missed our own marks against measurements. In r²SCAN+rVV10, dimers' binding on metals had a median error of 47% (0.09 eV; always guessing the measured median gives 34%), too strong in 6 of 14, with the right sign in 10 of 11 changes over 0.1 eV. Lone atoms' binding, nearly all on metals, had a median error of 26% (0.53 eV; always guessing the measured median gives 15%), too strong in 21 of 26, with the right sign in 48 of 62 changes over 0.1 eV. Whether the flat cluster of six is the lower gave the observed wetting in 50 of 59 pairs, and wrongly said 'wets' in 9 and 'does not wet' in 0, while guessing that metals alone are wetted gets 50. No nitride, silica or passivated face was among these. A search of twice the effort from another seed, on 25 random pairs of this sort, ended over 0.1 eV lower for 8 of 129 structures and as much higher for 1 (by at most 1.2 eV, or 11% of that one's binding against free atoms). It found 6 forms that the first hadn't, and missed 3. With a denser mesh (and a metal one layer thicker) or a wider sheet, the binding per atom of 12 clusters of four against free atoms moved by at most 0.09 eV (2%). Heaped less flat moved by at most 0.11 eV (10% of its mean size), but for one case whose new search missed the lowest heap, by 2.0 eV.", "doubts": ["Some of these results are doubtful; see the notes after them."], "note": "Its flat form's atoms differ in height by 1.7 Å, so that form isn't a level layer.", "energies_eV": {"binding per atom, against lone adatoms": {"r²SCAN+rVV10": 0.64, "HSE06+D3(BJ)": 0.88}, "binding of the last atom, against a lone adatom": {"r²SCAN+rVV10": 1.29}, "energy per atom over the bulk metal": {"r²SCAN+rVV10": 1.25}, "binding per atom, against free atoms": {"r²SCAN+rVV10": 4.73, "HSE06+D3(BJ)": 4.64}, "binding against two clusters, of 2 and 2 atoms": {"r²SCAN+rVV10": 0.7, "HSE06+D3(BJ)": 0.75}}, "agreement_on_the_sign": {"binding per atom, against lone adatoms": "all 2 methods agree"}, "changes_of_form": ["In PBEsol the heaped cluster reacted with the surface.", "In rev-vdW-DF2 the heaped cluster reacted with the surface."], "reacted_over_the_lowest_intact_in_r²SCAN+rVV10_eV": -0.07, "structures_in_r²SCAN+rVV10": {"surface_cell_ang": [[10.87, 0.0], [0.0, 10.87]], "flat": {"shape": "three-dimensional", "raised_atoms": 0, "distances_between_neighbours_ang": [2.25, 2.29, 2.73, 2.77, 3.07], "each_atom's_nearest_in_the_slab_ang": ["Si 2.65, Si 2.67, Si 2.67, Si 2.75, Si 2.88, Si 2.95", "Si 2.47, Si 2.60, Si 2.74", "Si 2.48, Si 2.52, Si 2.53", "Si 2.38, Si 2.48"], "heights_over_the_clean_slab's_highest_atom_but_H_ang": [-0.93, 0.78, 0.75, 0.7], "largest_move_of_a_slab_atom_but_H_ang": 0.93, "bader_charge_e": 1.01, "atoms'_Hirshfeld_moments_muB": [0.0, 0.8, -0.3, -0.3], "moment_of_the_cell_muB": 2.0, "highest_filled_and_lowest_empty_level_on_the_mesh_from_the_vacuum_eV": [-4.63, -4.3], "binding_within_the_cluster_lifted_off_and_frozen_eV": 6.48, "binding_of_that_frozen_cluster_to_the_slab_eV": 11.45, "distance_to_its_periodic_image_ang": 7.2, "atoms_from_its_middle_ang": ["Mo 0.25 0.64 -1.26", "Mo -1.82 0.15 0.46", "Mo -0.29 -1.50 0.42", "Mo 1.86 0.71 0.37"], "nearest_slab_atoms_ang": ["Si 2.13 -1.55 -0.33", "Si -1.75 2.40 -0.57", "Si 0.16 -1.93 -1.97", "Si 2.84 0.61 -1.90", "Si -0.88 -3.79 -0.45", "Si -2.75 0.60 -1.92", "Si 1.39 2.02 -3.21", "Si -4.39 -0.28 -0.38", "Si 4.45 1.39 -0.27", "Si 0.01 3.45 -1.82", "Si -1.37 -0.72 -3.31", "Si 0.01 0.67 -4.60"]}, "heaped": {"shape": "three-dimensional", "raised_atoms": 2, "distances_between_neighbours_ang": [2.33, 2.63, 2.63, 2.66, 2.66, 2.89], "each_atom's_nearest_in_the_slab_ang": ["Si 2.48, Si 2.59, Si 2.59, Si 2.77, Si 2.77", "Si 2.45, Si 2.54, Si 2.54, Si 2.77, Si 2.77", "Si 2.52, Si 2.52, Si 2.56", "Si 2.52, Si 2.52, Si 2.56"], "heights_over_the_clean_slab's_highest_atom_but_H_ang": [-1.14, -1.23, 0.71, 0.71], "largest_move_of_a_slab_atom_but_H_ang": 0.85, "bader_charge_e": 1.29, "atoms'_Hirshfeld_moments_muB": [0.4, 0.7, -0.2, -0.2], "moment_of_the_cell_muB": 0.0, "highest_filled_and_lowest_empty_level_on_the_mesh_from_the_vacuum_eV": [-4.64, -4.39], "binding_within_the_cluster_lifted_off_and_frozen_eV": 5.93, "binding_of_that_frozen_cluster_to_the_slab_eV": 13.01, "distance_to_its_periodic_image_ang": 9.1, "atoms_from_its_middle_ang": ["Mo -1.03 -1.03 -0.90", "Mo 1.01 1.01 -0.99", "Mo -0.81 0.84 0.94", "Mo 0.84 -0.81 0.95"], "nearest_slab_atoms_ang": ["Si -0.05 -0.04 -2.94", "Si 0.49 -3.14 0.04", "Si -3.14 0.49 0.04", "Si 3.16 -0.40 0.05", "Si -0.40 3.16 0.05", "Si 1.46 -1.45 -1.46", "Si -1.45 1.46 -1.46", "Si 2.77 2.77 -2.39", "Si -2.79 -2.79 -2.48", "Si 1.44 1.44 -3.94", "Si -1.26 -4.14 -1.24", "Si -4.14 -1.26 -1.24", "Si -1.49 -1.49 -4.00", "Si 4.25 1.34 -1.16", "Si 1.33 4.25 -1.16"]}, "reacted": {"shape": "three-dimensional", "distances_between_neighbours_ang": [2.31, 2.67, 2.67, 2.69, 2.76, 2.85], "each_atom's_nearest_in_the_slab_ang": ["Si 2.45, Si 2.49, Si 2.54", "Si 2.45, Si 2.47, Si 2.66, Si 2.71, Si 2.81", "Si 2.51, Si 2.52, Si 2.55", "Si 2.48, Si 2.48, Si 2.65, Si 2.81, Si 2.82"], "heights_over_the_clean_slab's_highest_atom_but_H_ang": [0.7, -1.34, 0.57, -1.35], "slab_bonds_parted": {"Si–Si": 1}, "largest_move_of_a_slab_atom_but_H_ang": 0.86, "atoms'_Hirshfeld_moments_muB": [0.2, 0.1, 0.3, 0.1], "moment_of_the_cell_muB": 0.0, "highest_filled_and_lowest_empty_level_on_the_mesh_from_the_vacuum_eV": [-4.64, -4.35], "distance_to_its_periodic_image_ang": 9.1, "atoms_from_its_middle_ang": ["Mo -0.77 0.83 1.05", "Mo 0.98 1.02 -0.98", "Mo 0.82 -0.85 0.93", "Mo -1.03 -1.00 -1.00"], "nearest_slab_atoms_ang": ["Si -1.40 1.43 -1.34", "Si -3.07 0.50 0.26", "Si 0.33 -0.31 -2.96", "Si -0.22 3.12 0.24", "Si 0.51 -3.20 0.10", "Si 3.15 -0.44 0.07", "Si 1.53 -1.55 -1.42", "Si -2.71 -2.81 -2.32", "Si 2.85 2.78 -2.26", "Si 1.53 1.46 -3.82", "Si -1.42 -1.49 -3.86", "Si -4.03 -1.24 -1.08", "Si -1.22 -4.22 -1.14", "Si 1.44 4.27 -1.01", "Si 4.29 1.29 -1.07"]}}, "states_in_HSE06+D3(BJ)": {"flat": {"moment_of_the_cell_muB": 0.0, "highest_filled_and_lowest_empty_level_on_the_mesh_from_the_vacuum_eV": [-4.7, -3.98]}, "heaped": {"moment_of_the_cell_muB": 0.0, "highest_filled_and_lowest_empty_level_on_the_mesh_from_the_vacuum_eV": [-4.81, -4.24]}, "clean slab": {"band_edges_from_the_vacuum_on_a_2x2_mesh_through_Gamma_eV": [-5.52, -4.79]}}, "lone_adatom": {"binding_against_the_free_atom_eV": {"r²SCAN+rVV10": 4.1, "PBEsol": 5.61, "rev-vdW-DF2": 4.98, "HSE06+D3(BJ)": 3.76}, "in_r²SCAN+rVV10": {"each_atom's_nearest_in_the_slab_ang": ["Si 2.38, Si 2.38, Si 2.41, Si 2.41, Si 2.50, Si 2.50"], "heights_over_the_clean_slab's_highest_atom_but_H_ang": [0.08], "largest_move_of_a_slab_atom_but_H_ang": 0.54, "bader_charge_e": 0.29, "atoms'_Hirshfeld_moments_muB": [1.1], "moment_of_the_cell_muB": 2.0, "highest_filled_and_lowest_empty_level_on_the_mesh_from_the_vacuum_eV": [-4.81, -4.6]}}, "free_atom's_unpaired_electrons": {"r²SCAN+rVV10": 6.0, "PBEsol": 6.0, "rev-vdW-DF2": 6.0, "HSE06+D3(BJ)": 6.0}, "bulk_metal_cohesive_energy_eV": {"r²SCAN+rVV10": 5.99, "PBEsol": 7.12, "rev-vdW-DF2": 6.76}, "clean_slab_in_r²SCAN+rVV10": {"band_edges_from_the_vacuum_on_a_2x2_mesh_through_Gamma_eV": [-5.36, -4.98]}, "other_runs": "Those of the lone adatom, the clean slab and the other references are in this pair's record of two atoms, and each smaller cluster's in its own.", "notes_on_the_results": {"doubts": ["An atom of the flat cluster of 3 lies 1.1 Å below the slab's highest atom but H, and so in the surface or a hollow of it.", "Under the heaped cluster of 3, a slab atom over 4.5 Å away moved by 0.5 Å, so its energy may include a change of the surface itself.", "An atom of the heaped cluster of 3 lies 1.3 Å below the slab's highest atom but H, and so in the surface or a hollow of it.", "An atom of the flat cluster lies 0.9 Å below the slab's highest atom but H, and so in the surface or a hollow of it.", "An atom of the heaped cluster lies 1.2 Å below the slab's highest atom but H, and so in the surface or a hollow of it.", "The lone adatom is only metastable. A separate search found one that stretches or opens a bond of the surface, and is more strongly bound by 1.54 eV in r²SCAN+rVV10 (27% of its binding).", "With 4 Mo, a flat structure that was about 1.0 eV lower on the rough settings didn't keep that form as it was relaxed further. So the flat one that is left lies high, and the energies that would rest on it are left out.", "With 2, 3 and 4 Mo a reacted structure lies lower in r²SCAN+rVV10, so the intact ones that the energies use are only metastable.", "The program questioned the state or energy of the lone adatom in HSE06+D3(BJ) (changed_filling, dispersion_reference_change), the flat cluster in HSE06+D3(BJ) (dispersion_reference_change) and the clean slab in HSE06+D3(BJ) (dispersion_reference_change)."]}, "run_times": ["relaxations with a learned potential, and not DFT, 5 runs (76 atoms): 1 to 14 s each on one shared H100.", "search for a cluster's structures on the learned potential PET-MAD-S v1.6.0 (76 atoms): 669 s on 8 vCPUs (AMD EPYC).", "search for a cluster's structures on the learned potential PET-OMat-S v1.0.0 (76 atoms): 648 s on 8 vCPUs (AMD EPYC).", "r²SCAN+rVV10 points of a first look at a cluster, in the DFT code, 9 runs (76 atoms): 146 to 313 s each on 8 vCPUs (AMD EPYC).", "r²SCAN+rVV10 points of a first look at a cluster (first steps chosen on PET-MAD-S v1.6.0, corrected to them), in the DFT code, 8 runs (76 atoms): 152 to 324 s each on 8 vCPUs (AMD EPYC).", "r²SCAN+rVV10 points of a first look at a cluster (first steps chosen on PET-OMat-S v1.0.0, corrected to them), in the DFT code, 6 runs (76 atoms): 153 to 252 s each on 8 vCPUs (AMD EPYC, Intel Xeon).", "r²SCAN+rVV10 points that relax a cluster, in the DFT code, 2 runs (76 atoms): 111 to 206 s each on 8 vCPUs (AMD EPYC).", "r²SCAN+rVV10 points that relax a cluster (first steps chosen on PET-OMat-S v1.0.0, corrected to them), in the DFT code, 2 runs (76 atoms): 175 to 288 s each on 8 vCPUs (AMD EPYC).", "r²SCAN+rVV10 points that relax a cluster (first steps chosen on PET-MAD-S v1.6.0, corrected to them), in the DFT code, 4 runs (76 atoms): 166 to 1,448 s each on 8 vCPUs (AMD EPYC, Intel Xeon).", "r²SCAN+rVV10 points that relax a cluster, with the search for lower states, in the DFT code (76 atoms): 615 s on 16 vCPUs (AMD EPYC).", "r²SCAN+rVV10 points that relax a cluster, with the search for lower states (first steps chosen on PET-OMat-S v1.0.0, corrected to them), in the DFT code, 2 runs (76 atoms): 425 to 730 s each on 16 vCPUs (AMD EPYC).", "r²SCAN+rVV10 points that relax a cluster, with the search for lower states (first steps chosen on PET-MAD-S v1.6.0, corrected to them), in the DFT code, 2 runs (76 atoms): 401 to 405 s each on 16 vCPUs (AMD EPYC).", "search for a cluster's structures at the lone adatom's depth, on the learned potential PET-MAD-S v1.6.0, 2 runs (76 atoms): 94 to 171 s each on 16 vCPUs (AMD EPYC, Intel Xeon).", "search for a cluster's structures at the lone adatom's depth, on the learned potential PET-OMat-S v1.0.0, 2 runs (76 atoms): 79 to 125 s each on 16 vCPUs (AMD EPYC, Intel Xeon).", "r²SCAN+rVV10 points of a first look at a cluster (first steps chosen on PET-MAD-S v1.6.0, corrected to them), in the DFT code, 2 runs (76 atoms): 23 to 30 s each on one H100.", "r²SCAN+rVV10 points of a first look at a cluster (first steps chosen on PET-OMat-S v1.0.0, corrected to them), in the DFT code (76 atoms): 36 s on one H100.", "r²SCAN+rVV10 points that relax a cluster (first steps chosen on PET-MAD-S v1.6.0, corrected to them), in the DFT code (76 atoms): 29 s on one H100.", "r²SCAN+rVV10 points that relax a cluster (first steps chosen on PET-OMat-S v1.0.0, corrected to them), in the DFT code (76 atoms): 22 s on one H100.", "PBEsol points that relax a cluster, with the search for lower states (first steps chosen on PET-MAD-S v1.6.0, corrected to them), in the DFT code (76 atoms): 743 s on 16 vCPUs (Intel Xeon).", "rev-vdW-DF2 points that relax a cluster, with the search for lower states (first steps chosen on PET-MAD-S v1.6.0, corrected to them), in the DFT code (76 atoms): 339 s on 16 vCPUs (AMD EPYC).", "HSE06+D3(BJ) single point of a cluster on its slab, with the search for lower states, in the DFT code (76 atoms): 2,555 s on 32 vCPUs (Intel Xeon).", "r²SCAN+rVV10 single points of a cluster lifted off its slab, with the search for lower states, in the DFT code, 2 runs (4 atoms): 224 to 691 s each on 8 vCPUs (AMD EPYC, Intel Xeon).", "PBEsol points that relax a cluster, with the search for lower states (first steps chosen on PET-OMat-S v1.0.0, corrected to them), in the DFT code (76 atoms): 201 s on 16 vCPUs (AMD EPYC).", "rev-vdW-DF2 points that relax a cluster, with the search for lower states (first steps chosen on PET-OMat-S v1.0.0, corrected to them), in the DFT code (76 atoms): 784 s on 16 vCPUs (AMD EPYC).", "HSE06+D3(BJ) single point of a cluster on its slab, with the search for lower states, in the DFT code (76 atoms): 60 s on one H200."]}